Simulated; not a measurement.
{"formula": "Na6OBr4", "space_group": "R-3c", "property": "orbital make-up of the electronic states", "method": {"name": "r²SCAN, with Löwdin's projections of the states", "program": "our DFT code", "known_error": "In our tests on 61 crystals, our DFT code and VASP agreed within 0.05 eV on a centre and 1 point on a share nine times in ten, but another choice of orbitals often changes a share by 10 to 60% of itself, and typically moves a centre by 0.1 eV, or by 0.3 for an early metal's d and 0.7 for a metal's p."}, "notes": ["Our DFT code projects the states on free atoms' orbitals, made orthogonal by Löwdin's method, and our own script averages over energy, so counts and shares are approximate.", "A shell's centre is the mean energy of the middle 80% of its filled states, over all its element's atoms, and its marks are the means around their 10% and 90% points. Its count includes its share of the bonds, so a formally empty shell has one too.", "What a shell has below the lowest energy that is counted, as in the 2s bands of N, O and F, is left out, so its count can be short.", "Energies are from the valence-band top, and states are counted down to −12 eV. A shell may have gaps between its marks, so its centre is a mean and needn't be a level. Weight in a distant band can pull a mark far out, and the centre too.", "The shares of the highest filled and the lowest empty state are means over any states that are degenerate with them. Those within 0.3 eV can differ, since a flatter band nearby can outweigh that state.", "These states are calculated without spin–orbit coupling, which would split Br 4p.", "The remaining notes are on the crystal's structure and ground state.", "The gap in r²SCAN is typically 20 to 30% too narrow, by our tests."], "caution": "Some of these results are doubtful; see the notes after them.", "values": {"filled_shells": {"O 2p": {"electrons_per_atom": 5.5, "centre_eV": -0.33, "lower_mark_eV": -0.5, "upper_mark_eV": -0.1}, "Br 4p": {"electrons_per_atom": 5.7, "centre_eV": -3.15, "lower_mark_eV": -3.8, "upper_mark_eV": -2.5}}, "shares_within_0.3_eV_of_the_valence_band_top_percent": {"O 2p": 88, "Br 4p": 6, "the rest": 6}, "shares_within_0.3_eV_of_the_conduction_band_bottom_percent": {"Br 4p": 2, "O 2p": 1, "the rest": 97}, "shares_of_the_highest_filled_state_percent": {"O 2p": 88, "Br 4p": 9, "the rest": 4}, "shares_of_the_lowest_empty_state_percent": {"the rest": 100}}, "structure": {"cell": {"a": 11.311, "c": 14.099}, "sites": [["Na", "36f", 0.0223, 0.1717, 0.4064], ["O", "6b", 0, 0, 0], ["Br", "6a", 0, 0, 0.25], ["Br", "18e", 0.3574, 0, 0.25]], "relaxed_in": "r²SCAN", "starting_structure": "a guess, made by putting other elements into another crystal's structure, and relaxing or resizing it with learned potentials"}, "ground_state": {"method": "r²SCAN", "program": "our DFT code", "energy_above_hull_meV_per_atom": 34, "magnetic_order": "none"}, "notes_on_the_results": {"notes": ["The rest of the states lies in shells that aren't named, such as most elements' outer s, or in no orbital, as between the atoms. At the conduction-band bottom it is so large that the named shells are a poor description. Most metals' empty p shells aren't projected on, so their neighbours' counts and shares take in part of that weight."]}, "run_times": {"this_property": ["Our DFT code, r²SCAN single point with density of states (22 atoms, 3×3×3 k-mesh, 7×7×7 k-mesh for the density of states): 29 s on 16 vCPUs (Intel Xeon)."]}}